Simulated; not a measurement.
{"material": "R-3m PtCoO₂(01-12) on P3₁21 Te(10-10)", "family": "metals on semiconductors and insulators", "design": {"substrate": "Te", "film": "PtCoO2", "fit": 1}, "method": "One abrupt interface between two stoichiometric slabs in vacuum, at 0 K, with the film strained to the substrate. Indices are on the axes of each space group's standard setting. Each crystal was relaxed beforehand in r²SCAN+rVV10 in VASP. The learned potential PET-MAD ranked its faces and endings, and with D3 chose the arrangement, and but for magnetic metals and some other magnets set the film's thinning and inner displacements and each slab's far face, which DFT holds as they are. r²SCAN+rVV10 in our DFT code (PAW, 480 eV, dipole correction) relaxed up to 6 Å on each side of the interface, and the same atoms of each slab alone, for up to three pairs of endings. The values are those of the pair with the highest work of separation less the cost of its two cuts, which is the potential's less what the bare slabs gain in DFT. Band edges are those of the unstrained bulk crystals in HSE06, plus any spin–orbit shift from r²SCAN in VASP, lined up by the atoms' potentials in each slab's middle, and followed to the interface along any field there.", "check_against_measurements": {"summary": "The barriers were compared with published measurements on 249 pairs, whatever face was measured and with a pair's two barriers related by its measured gap, and were 0.45 eV off for electrons and 0.53 for holes (root mean square), with the largest misses on wide gaps. Their differences between two substrates under one metal beat predicting none, though for electrons only narrowly without the gaps of over 5 eV, but those between two metals on one substrate didn't: they were 0.44 eV off against 0.38, though 70% of those measured at 0.2 eV or more had the right sign. The works were compared with those of 62 pairs, mostly from liquid drops on ceramics or glass and then raised by 28% (the median by which the solid metals' calculated surface energies exceed their liquids' measured surface tensions), and were 0.76 J/m² too high on average, most of all on nitrides, SiC and diamond, and their differences were worse than predicting none (1.04 against 0.54 J/m²). The dipole is unchecked. Where two metals' barriers were calculated to differ by 0.65 eV or more, the measured difference was typically a third of that, so a ranking of metals is the calculation's, and may not hold in real contacts. The 25 electron barriers that were calculated at 0.6 eV or less, with 1.5 eV or more for holes, were 0.5 eV too low on average. About a fifth of the library was added after this comparison: most of its magnets, ordered alloys and semimetals, every crystal of over 24 atoms, and those with Pr, Nd or a noble gas. Eleven electron barriers with those metals, seven of them Cr's, were then 0.77 eV off, or 0.43 without Cr on BN, which was 2.2 eV too low. Three more were stopped unfinished.", "properties": {"electron barrier": {"bar": "missed, with an error in a change of substrate of 0.63 eV, against a bar of 0.40 and 1.31 for predicting no change", "least_change_taken_as_resolved": "0.65 eV"}, "hole barrier": {"bar": "missed, with an error in a change of substrate of 0.80 eV, against a bar of 0.40 and 1.71 for predicting no change", "least_change_taken_as_resolved": "0.8 eV"}}, "failed": {"a barrier's change between two metals on one substrate": "an error of 0.44 eV, against a bar of 0.40 and 0.38 for predicting no change", "work of separation": "an error in a change of 1.04 J/m², against a bar of 0.45 and 0.54 for predicting no change"}}, "warnings": ["Nothing tests how far the two crystals would react in time, or whether this interface could be grown. Other faces, endings or oxygen contents can give very different values."], "caution": "Some of these results are doubtful; see the notes after them.", "substrate": {"formula": "Te", "space_group": "P3_121", "lattice_lengths_A": [4.467, 4.467, 5.95], "face": "(10-10)", "cells_in_the_ending": 1, "outer_planes_before_relaxing": "Te, Te at 1.0 Å, Te at 2.1 Å", "hse06_gap_eV": 0.41, "r2scan_rvv10_gap_without_spin_orbit_coupling_eV": 0.34, "spin_orbit_coupling_included": true, "bare_ionisation_energy_eV": 4.7, "bare_electron_affinity_eV": 4.29}, "film": {"formula": "PtCoO2", "space_group": "R-3m", "lattice_lengths_A": [2.815, 2.815, 17.819], "face": "(01-12)", "cells_in_the_ending": 1, "outer_planes_before_relaxing": "O, PtCo at 0.5 Å, O at 1.1 Å, O at 2.4 Å", "on_the_relaxed_bare_face": "each element's outermost atom lies at a depth of 0.0 Å for O, 0.6 Å for Co and 0.7 Å for Pt", "note": "The lattice lengths are the unstrained crystal's, and the bare levels the strained film's.", "bare_work_function_eV": 5.22}, "fit": "5 cells of PtCoO₂(01-12) on 3 of Te(10-10), with [01-1-1] along [0001], in 79.7 Å² and 154 atoms; the film is strained by −3.4% and −4.8% in the plane and +3.6% along its normal", "values": {"electron_barrier_eV": 0.44, "hole_barrier_eV": -0.03, "work_of_separation_J_per_m2": 0.92, "shortest_distance_across_A": 2.62, "interface_dipole_eV": 0.49}, "standard_errors": {"electron_barrier_eV": 0.2, "hole_barrier_eV": 0.2, "interface_dipole_eV": 0.2}, "definitions": {"electron_barrier_eV": "The substrate's conduction edge less the Fermi level.", "hole_barrier_eV": "The Fermi level less the substrate's valence edge.", "work_of_separation_J_per_m2": "The energy to part the interface into two relaxed slabs, with the film still strained.", "shortest_distance_across_A": "The shortest distance between an atom of the substrate and one of the film.", "interface_dipole_eV": "How far joining raises the film's levels against the substrate's, from where a common vacuum level puts them.", "standard_errors": "Rough allowances for tied endings, a field in a slab, charge in r²SCAN's bands or a semimetal's gap on the k-mesh. They aren't statistical, and leave out the method's own error."}, "search": ["the learned potential PET-MAD, with D3's dispersion, relaxed 32 placings, and has a work of separation of 1.03 J/m² for this one", "Te ends, before relaxing and in one cell of its face, in Te, Te at 1.0 Å, Te at 2.1 Å", "PtCoO₂ ends, before relaxing and in one cell of its face, in O, PtCo at 0.5 Å, O at 1.1 Å, O at 2.4 Å"], "other_endings": [], "bonding": "shortest distance across 2.62 Å (Co–Te, the film's atom first); contacts within 1.17 times their covalent radii and 0.7 Å of both atoms' shortest: Co–Te 5.0 per nm² at 2.62–2.72 Å, Pt–Te 7.5 per nm² at 2.64–2.90 Å", "structure": {"cell_A": [[0.0, 5.95, 0.0], [-13.4, 0.0, 0.0], [0.0, 0.0, 48.0]], "symbols": "Te Te Te Te Te Te Te Te Te Te Te Te Te Te Te Te Te Te Te Te Te Te Te Te Te Te Te Te Te Te Te Te Te Te Te Te Te Te Te Te Te Te Te Te Te Te Te Te Te Te Te Te Te Te O Co Pt O O Co Pt O O Co Pt O O Co Pt O O Co Pt O O Co Pt O O Co Pt O O Co Pt O O Co Pt O O Co Pt O O Co Pt O O Co Pt O O Co Pt O O Co Pt O O Co Pt O O Co Pt O O Co Pt O O Co Pt O O Co Pt O O Co Pt O O Co Pt O O Co Pt O O Co Pt O O Co Pt O O Co Pt O", "substrate_atoms": 54, "positions_from_the_learned_potential_A": [[-6.18, 5.84, 7.1], [-7.86, 1.9, 8.01], [-6.12, 3.88, 9.12], [-8.36, 5.94, 11.02], [-5.65, 1.98, 12.03], [-8.34, 3.97, 13.06], [-6.11, 0.0, 14.87], [-7.88, 1.98, 15.9], [-6.11, 3.97, 16.92], [-8.34, 0.0, 18.74], [-5.65, 1.98, 19.77], [-8.34, 3.97, 20.79], [-6.11, 0.0, 22.61], [-7.88, 1.98, 23.63], [-6.06, 3.94, 24.65], [-8.62, 5.76, 26.67], [-5.99, 1.22, 26.75], [-7.43, 3.27, 28.6], [-1.72, 5.84, 7.1], [-3.4, 1.9, 8.01], [-1.65, 3.88, 9.12], [-3.89, 5.94, 11.02], [-1.18, 1.98, 12.03], [-3.87, 3.97, 13.06], [-1.64, 0.0, 14.87], [-3.42, 1.98, 15.9], [-1.64, 3.97, 16.92], [-3.87, 0.0, 18.74], [-1.18, 1.98, 19.77], [-3.87, 3.97, 20.79], [-1.64, 0.0, 22.61], [-3.42, 1.98, 23.63], [-1.54, 3.98, 24.75], [-3.77, 5.55, 26.38], [-1.62, 1.78, 27.66], [-4.27, 3.23, 28.56], [-10.65, 5.84, 7.1], [-12.33, 1.9, 8.01], [-10.58, 3.88, 9.12], [-12.83, 5.94, 11.02], [-10.12, 1.98, 12.03], [-12.81, 3.97, 13.06], [-10.57, 0.0, 14.87], [-12.35, 1.98, 15.9], [-10.57, 3.97, 16.92], [-12.81, 0.0, 18.74], [-10.12, 1.98, 19.77], [-12.81, 3.97, 20.79], [-10.57, 0.0, 22.61], [-12.35, 1.98, 23.63], [-10.63, 4.04, 24.73], [-13.03, 0.01, 26.66], [-9.93, 1.99, 27.83], [-12.7, 3.39, 28.57], [-0.47, 4.73, 40.9], [-12.53, 3.68, 40.28], [-0.47, 0.6, 40.22], [-0.47, 2.5, 39.68], [-12.53, 4.17, 38.47], [-0.47, 3.05, 37.87], [-12.53, 0.08, 37.82], [-12.53, 1.94, 37.23], [-0.47, 3.62, 36.05], [-12.53, 2.5, 35.43], [-0.47, 5.48, 35.43], [-0.47, 1.39, 34.81], [-12.53, 3.06, 33.64], [-0.47, 1.95, 32.99], [-12.53, 4.94, 33.08], [-12.52, 0.83, 32.4], [-0.49, 2.5, 31.21], [-12.53, 1.4, 30.52], [-0.49, 4.41, 30.67], [-0.45, 0.28, 29.96], [-3.15, 4.73, 40.9], [-1.81, 3.68, 40.28], [-3.14, 0.6, 40.22], [-3.15, 2.5, 39.68], [-1.81, 4.17, 38.47], [-3.15, 3.05, 37.87], [-1.81, 0.08, 37.82], [-1.81, 1.94, 37.23], [-3.15, 3.62, 36.05], [-1.81, 2.5, 35.43], [-3.15, 5.48, 35.43], [-3.14, 1.39, 34.81], [-1.8, 3.08, 33.62], [-3.15, 1.95, 32.99], [-1.81, 4.94, 33.01], [-1.81, 0.84, 32.36], [-3.12, 2.51, 31.21], [-1.8, 1.35, 30.49], [-3.14, 4.43, 30.65], [-3.17, 0.3, 29.92], [-5.83, 4.73, 40.9], [-4.49, 3.68, 40.28], [-5.82, 0.6, 40.22], [-5.83, 2.5, 39.68], [-4.49, 4.17, 38.47], [-5.83, 3.05, 37.87], [-4.49, 0.08, 37.82], [-4.49, 1.94, 37.23], [-5.83, 3.62, 36.05], [-4.49, 2.5, 35.43], [-5.83, 5.48, 35.43], [-5.83, 1.39, 34.81], [-4.48, 3.07, 33.64], [-5.83, 1.96, 33.0], [-4.48, 4.95, 33.07], [-4.49, 0.84, 32.4], [-5.82, 2.55, 31.23], [-4.48, 1.44, 30.5], [-5.83, 4.48, 30.66], [-5.84, 0.37, 29.93], [-8.51, 4.73, 40.9], [-7.17, 3.68, 40.28], [-8.5, 0.6, 40.22], [-8.51, 2.5, 39.68], [-7.17, 4.17, 38.47], [-8.51, 3.05, 37.87], [-7.17, 0.08, 37.82], [-7.17, 1.94, 37.23], [-8.51, 3.62, 36.05], [-7.17, 2.5, 35.43], [-8.51, 5.48, 35.43], [-8.51, 1.39, 34.81], [-7.17, 3.07, 33.64], [-8.51, 1.96, 33.0], [-7.16, 4.95, 33.05], [-7.16, 0.84, 32.39], [-8.55, 2.53, 31.22], [-7.18, 1.46, 30.52], [-8.53, 4.45, 30.68], [-8.49, 0.32, 29.95], [-11.19, 4.73, 40.9], [-9.85, 3.68, 40.28], [-11.18, 0.6, 40.22], [-11.19, 2.5, 39.68], [-9.85, 4.17, 38.47], [-11.19, 3.05, 37.87], [-9.85, 0.08, 37.82], [-9.85, 1.94, 37.23], [-11.19, 3.62, 36.05], [-9.85, 2.5, 35.43], [-11.19, 5.48, 35.43], [-11.18, 1.39, 34.81], [-9.85, 3.08, 33.63], [-11.19, 1.95, 32.99], [-9.85, 4.94, 33.02], [-9.85, 0.84, 32.36], [-11.19, 2.52, 31.19], [-9.86, 1.38, 30.48], [-11.18, 4.43, 30.64], [-11.21, 0.29, 29.93]], "relaxed_positions_A": [[-6.18, 5.84, 7.1], [-7.86, 1.9, 8.01], [-6.12, 3.88, 9.12], [-8.36, 5.94, 11.02], [-5.65, 1.98, 12.03], [-8.34, 3.97, 13.06], [-6.11, 0.0, 14.87], [-7.88, 1.98, 15.9], [-6.11, 3.97, 16.92], [-8.34, 0.0, 18.74], [-5.65, 1.98, 19.77], [-8.34, 3.97, 20.79], [-6.11, 0.0, 22.61], [-7.88, 1.98, 23.63], [-6.21, 4.0, 24.68], [-8.77, 5.84, 26.84], [-5.98, 0.9, 26.59], [-7.38, 3.19, 28.66], [-1.72, 5.84, 7.1], [-3.4, 1.9, 8.01], [-1.65, 3.88, 9.12], [-3.89, 5.94, 11.02], [-1.18, 1.98, 12.03], [-3.87, 3.97, 13.06], [-1.64, 0.0, 14.87], [-3.42, 1.98, 15.9], [-1.64, 3.97, 16.92], [-3.87, 0.0, 18.74], [-1.18, 1.98, 19.77], [-3.87, 3.97, 20.79], [-1.64, 0.0, 22.61], [-3.42, 1.98, 23.63], [-1.63, 3.95, 24.63], [-3.38, 5.87, 26.9], [-1.74, 1.99, 27.93], [-4.27, 3.18, 28.67], [-10.65, 5.84, 7.1], [-12.33, 1.9, 8.01], [-10.58, 3.88, 9.12], [-12.83, 5.94, 11.02], [-10.12, 1.98, 12.03], [-12.81, 3.97, 13.06], [-10.57, 0.0, 14.87], [-12.35, 1.98, 15.9], [-10.57, 3.97, 16.92], [-12.81, 0.0, 18.74], [-10.12, 1.98, 19.77], [-12.81, 3.97, 20.79], [-10.57, 0.0, 22.61], [-12.35, 1.98, 23.63], [-10.57, 3.97, 24.61], [-12.81, 0.06, 26.8], [-9.92, 2.07, 28.01], [-12.63, 3.86, 28.5], [-0.48, 4.72, 40.99], [-12.54, 3.68, 40.36], [-0.48, 0.6, 40.31], [-0.48, 2.49, 39.77], [-12.54, 4.16, 38.56], [-0.48, 3.04, 37.95], [-12.54, 0.07, 37.9], [-12.54, 1.94, 37.32], [-0.48, 3.61, 36.14], [-12.54, 2.5, 35.52], [-0.48, 5.47, 35.52], [-0.48, 1.38, 34.9], [-12.54, 3.06, 33.71], [-0.49, 1.94, 33.08], [-12.54, 4.92, 33.13], [-12.54, 0.83, 32.5], [-0.49, 2.48, 31.28], [-12.54, 1.3, 30.7], [-0.51, 4.39, 30.74], [-0.46, 0.27, 30.07], [-3.16, 4.72, 40.99], [-1.82, 3.68, 40.36], [-3.16, 0.6, 40.31], [-3.16, 2.49, 39.77], [-1.82, 4.16, 38.56], [-3.16, 3.04, 37.95], [-1.82, 0.07, 37.9], [-1.82, 1.94, 37.32], [-3.16, 3.61, 36.14], [-1.82, 2.5, 35.52], [-3.16, 5.47, 35.52], [-3.16, 1.38, 34.9], [-1.82, 3.06, 33.71], [-3.16, 1.93, 33.08], [-1.82, 4.92, 33.09], [-1.82, 0.83, 32.45], [-3.14, 2.5, 31.3], [-1.82, 1.36, 30.57], [-3.16, 4.41, 30.75], [-3.18, 0.28, 30.01], [-5.84, 4.72, 40.99], [-4.5, 3.68, 40.36], [-5.84, 0.6, 40.31], [-5.84, 2.49, 39.77], [-4.5, 4.16, 38.56], [-5.84, 3.04, 37.95], [-4.5, 0.07, 37.9], [-4.5, 1.94, 37.32], [-5.84, 3.61, 36.14], [-4.5, 2.5, 35.52], [-5.84, 5.47, 35.52], [-5.84, 1.38, 34.91], [-4.5, 3.06, 33.72], [-5.84, 1.94, 33.08], [-4.5, 4.93, 33.15], [-4.51, 0.82, 32.48], [-5.84, 2.54, 31.31], [-4.5, 1.42, 30.6], [-5.84, 4.48, 30.75], [-5.84, 0.34, 29.96], [-8.52, 4.72, 40.99], [-7.18, 3.68, 40.36], [-8.52, 0.6, 40.31], [-8.52, 2.49, 39.77], [-7.18, 4.16, 38.56], [-8.52, 3.04, 37.95], [-7.18, 0.07, 37.9], [-7.18, 1.94, 37.32], [-8.52, 3.61, 36.14], [-7.18, 2.5, 35.52], [-8.52, 5.47, 35.52], [-8.52, 1.38, 34.9], [-7.18, 3.06, 33.72], [-8.52, 1.93, 33.07], [-7.18, 4.93, 33.14], [-7.18, 0.82, 32.47], [-8.55, 2.5, 31.3], [-7.18, 1.42, 30.59], [-8.52, 4.42, 30.73], [-8.5, 0.29, 29.99], [-11.2, 4.72, 40.99], [-9.86, 3.68, 40.36], [-11.2, 0.6, 40.31], [-11.2, 2.49, 39.77], [-9.86, 4.16, 38.56], [-11.2, 3.04, 37.95], [-9.86, 0.07, 37.9], [-9.86, 1.94, 37.32], [-11.2, 3.61, 36.14], [-9.86, 2.5, 35.52], [-11.2, 5.47, 35.52], [-11.2, 1.38, 34.9], [-9.86, 3.06, 33.71], [-11.19, 1.94, 33.08], [-9.86, 4.92, 33.09], [-9.86, 0.82, 32.45], [-11.19, 2.49, 31.27], [-9.86, 1.36, 30.55], [-11.17, 4.39, 30.71], [-11.22, 0.27, 30.05]], "largest_force_eV_per_A": 0.036}, "notes_on_the_results": {"known_limit": "Against measurements of liquid metals on crystals with a gap, this method's works of separation did worse than predicting no change. They are those of ideal, clean faces, and can be many times the measured ones, above all on diamond, SiC and nitrides. ", "warnings": ["The Fermi level has reached r²SCAN's own valence band, whose carriers hold it back, so the barriers are less sure. The edges are read just behind the relaxed atoms.", "A negative barrier's size isn't reliable, since the edges were corrected after the charge had settled, and the k-mesh misses the band's extremum. It means that there is little or no barrier, and that the other is about the gap.", "The joined cell has rearranged, moving an atom of Te in Te by 1.4 Å, and another search could end elsewhere."]}, "run_times": ["structure search with the learned potential PET-MAD and D3 (154 atoms): 305 s on 16 vCPUs (AMD EPYC).", "r²SCAN+rVV10 potentials and edges of a bulk crystal in our DFT code (3 atoms): 4 s on 16 vCPUs (AMD EPYC).", "HSE06 band edges of a bulk crystal in our DFT code (3 atoms): 7 s on 16 vCPUs (AMD EPYC).", "r²SCAN+rVV10 relaxation of a slab in our DFT code, 3 runs (54 to 154 atoms): 96 to 1,151 s each on 16 vCPUs (AMD EPYC, Intel Xeon).", "r²SCAN+rVV10 single point of a slab in our DFT code (154 atoms): 904 s on 60 vCPUs (AMD EPYC).", "r²SCAN+rVV10 single point of a slab in our DFT code, 2 runs (54 to 100 atoms): 71 to 79 s each on 16 vCPUs (AMD EPYC)."]}